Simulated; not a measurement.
{"series": "Paramagnetic defects on a site of Hf in hafnon, HfSiO₄, at the charge -3", "what_changes": "what is there (a small v is a vacancy)", "about": "These values are gathered from the members' own records, and the series may have further members that aren't given here. A pair of members is compared in the methods that have both. The methods disagree on it if two put it in opposite orders, each by more than any stated margin, and it's otherwise too close to tell if one is within that margin. Signs are counted likewise. A percentage is null where the mean size is within the margin. Agreement between methods doesn't show that they're right.", "quantities": [{"quantity": "the principal hyperfine coupling of ¹⁷⁷Hf, for the shell and along the axis where it's largest in HSE06, in MHz", "methods_and_checks": ["These are calculated by DFT in VASP, in HSE06, a dielectric-dependent PBE0, r²SCAN and PBEsol, all at HSE06's static structure, with no spin–orbit coupling. Even in the hybrids, a small isotropic part can be off by tens of per cent or more for that reason, as each record's tests on radicals show. Each cell has one k-point. For the same spin density a coupling goes as 1/S. Against measured couplings, HSE06's median error in size was 7% for nuclei other than transition-metal guests' own, which passed our check, and 39% for those, which missed it: d³ and d⁵ ions were too small, and the d⁷ and d⁸ ions of Co, Ni and Cu too large."], "members": [{"member": "Co_Hf, S = 1", "HSE06": -1.09, "DD-PBE0": -1.09, "r²SCAN": 0.0, "PBEsol": -1.33}, {"member": "v_Hf, S = 1/2", "note": "never the lowest charge", "HSE06": -13.6, "DD-PBE0": -13.6, "r²SCAN": -13.2, "PBEsol": -11.0}], "agreement": {"margin": 1.0, "all methods": {"on_each_member's_sign": {"agree": 1, "disagree": 0, "too_close_to_tell": 1}, "on_each_pair's_order": {"agree": 1, "disagree": 0}}, "DD-PBE0 against HSE06": {"on_each_member's_sign": {"agree": 2, "disagree": 0}, "on_each_pair's_order": {"agree": 1, "disagree": 0}, "mean_difference": 0.0, "mean_absolute_difference_as_percent_of_the_mean_size": 0.0, "mean_absolute_difference_in_changes_between_members_as_percent_of_their_mean_size": 0.0}, "r²SCAN against HSE06": {"on_each_member's_sign": {"agree": 1, "disagree": 0, "too_close_to_tell": 1}, "on_each_pair's_order": {"agree": 1, "disagree": 0}, "mean_difference": 0.745, "mean_absolute_difference_as_percent_of_the_mean_size": 10.1, "mean_absolute_difference_in_changes_between_members_as_percent_of_their_mean_size": 5.5}, "PBEsol against HSE06": {"on_each_member's_sign": {"agree": 2, "disagree": 0}, "on_each_pair's_order": {"agree": 1, "disagree": 0}, "mean_difference": 1.18, "mean_absolute_difference_as_percent_of_the_mean_size": 19.3, "mean_absolute_difference_in_changes_between_members_as_percent_of_their_mean_size": 22.7}}}, {"quantity": "the principal hyperfine coupling of ¹⁷O, for the shell and along the axis where it's largest in HSE06, in MHz", "methods_and_checks": ["These are calculated by DFT in VASP, in HSE06, a dielectric-dependent PBE0, r²SCAN and PBEsol, all at HSE06's static structure, with no spin–orbit coupling. Even in the hybrids, a small isotropic part can be off by tens of per cent or more for that reason, as each record's tests on radicals show. Each cell has one k-point. For the same spin density a coupling goes as 1/S. Against measured couplings, HSE06's median error in size was 7% for nuclei other than transition-metal guests' own, which passed our check, and 39% for those, which missed it: d³ and d⁵ ions were too small, and the d⁷ and d⁸ ions of Co, Ni and Cu too large."], "members": [{"member": "Co_Hf, S = 1", "HSE06": -18.7, "DD-PBE0": -18.5, "r²SCAN": -19.4, "PBEsol": -21.5}, {"member": "v_Hf, S = 1/2", "note": "never the lowest charge", "HSE06": -299.0, "DD-PBE0": -303.0, "r²SCAN": -318.0, "PBEsol": -186.0}], "agreement": {"margin": 1.0, "all methods": {"on_each_member's_sign": {"agree": 2, "disagree": 0}, "on_each_pair's_order": {"agree": 1, "disagree": 0}}, "DD-PBE0 against HSE06": {"on_each_member's_sign": {"agree": 2, "disagree": 0}, "on_each_pair's_order": {"agree": 1, "disagree": 0}, "mean_difference": -1.9, "mean_absolute_difference_as_percent_of_the_mean_size": 1.3, "mean_absolute_difference_in_changes_between_members_as_percent_of_their_mean_size": 1.5}, "r²SCAN against HSE06": {"on_each_member's_sign": {"agree": 2, "disagree": 0}, "on_each_pair's_order": {"agree": 1, "disagree": 0}, "mean_difference": -9.85, "mean_absolute_difference_as_percent_of_the_mean_size": 6.2, "mean_absolute_difference_in_changes_between_members_as_percent_of_their_mean_size": 6.5}, "PBEsol against HSE06": {"on_each_member's_sign": {"agree": 2, "disagree": 0}, "on_each_pair's_order": {"agree": 1, "disagree": 0}, "mean_difference": 55.1, "mean_absolute_difference_as_percent_of_the_mean_size": 36.4, "mean_absolute_difference_in_changes_between_members_as_percent_of_their_mean_size": 41.3}}}, {"quantity": "the principal hyperfine coupling of ²⁹Si, for the shell and along the axis where it's largest in HSE06, in MHz", "methods_and_checks": ["These are calculated by DFT in VASP, in HSE06, a dielectric-dependent PBE0, r²SCAN and PBEsol, all at HSE06's static structure, with no spin–orbit coupling. Even in the hybrids, a small isotropic part can be off by tens of per cent or more for that reason, as each record's tests on radicals show. Each cell has one k-point. For the same spin density a coupling goes as 1/S. Against measured couplings, HSE06's median error in size was 7% for nuclei other than transition-metal guests' own, which passed our check, and 39% for those, which missed it: d³ and d⁵ ions were too small, and the d⁷ and d⁸ ions of Co, Ni and Cu too large."], "members": [{"member": "Co_Hf, S = 1", "HSE06": -2.41, "DD-PBE0": -2.36, "r²SCAN": -2.64, "PBEsol": -3.13}, {"member": "v_Hf, S = 1/2", "note": "never the lowest charge", "HSE06": 34.3, "DD-PBE0": 34.4, "r²SCAN": 34.5, "PBEsol": 26.8}], "agreement": {"margin": 1.0, "all methods": {"on_each_member's_sign": {"agree": 2, "disagree": 0}, "on_each_pair's_order": {"agree": 1, "disagree": 0}}, "DD-PBE0 against HSE06": {"on_each_member's_sign": {"agree": 2, "disagree": 0}, "on_each_pair's_order": {"agree": 1, "disagree": 0}, "mean_difference": 0.075, "mean_absolute_difference_as_percent_of_the_mean_size": 0.4, "mean_absolute_difference_in_changes_between_members_as_percent_of_their_mean_size": 0.1}, "r²SCAN against HSE06": {"on_each_member's_sign": {"agree": 2, "disagree": 0}, "on_each_pair's_order": {"agree": 1, "disagree": 0}, "mean_difference": -0.015, "mean_absolute_difference_as_percent_of_the_mean_size": 1.2, "mean_absolute_difference_in_changes_between_members_as_percent_of_their_mean_size": 1.2}, "PBEsol against HSE06": {"on_each_member's_sign": {"agree": 2, "disagree": 0}, "on_each_pair's_order": {"agree": 1, "disagree": 0}, "mean_difference": -4.11, "mean_absolute_difference_as_percent_of_the_mean_size": 22.4, "mean_absolute_difference_in_changes_between_members_as_percent_of_their_mean_size": 18.5}}}]}